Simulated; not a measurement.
{"film": "amorphous Ga–Zn oxide (Ga:Zn = 5:1)", "defect": "an oxygen vacancy", "series": "Oxygen vacancies in amorphous Ga–Zn oxide (Ga:Zn = 5:1), from site to site", "method": "Plane-wave PAW DFT in our DFT code, at the one k-point (¼, ¼, ¼) and at the film's own fixed lattice. r²SCAN found the structures, with the middle of a smooth cutoff at 330 eV in the searches and then at 540 eV. HSE06, DD-PBE0 and HISS are single points at those structures, at 510 eV. DD-PBE0 has 1/ε∞ = 0.309 of exact exchange, by the film's calculated ε∞, and HISS is a double range-separated hybrid. An even number of electrons was relaxed without spin, and then tested for a lower magnetic state in r²SCAN, but in the hybrids only at saddles with a narrow gap. \"HSE06, relaxed\" is no single point, but has each structure converged again in HSE06. At each charge DFT relaxed starting structures about the site, and for a full shell that stayed there a learned potential proposed more. The lowest form at the site was taken, which needn't be the lowest in the cell. Where hops were searched, it then settled, step by step, into any lower minimum that it reaches with its electrons kept, either over less than 0.2 eV or, if that minimum is no hop away, by a way no higher than its lowest hop. Values are for the settled form unless they say otherwise. A vacancy lies at that O site of the perfect film which is left over when all O are matched to those by the least movement, so it can move while trapped electrons stay on some of the same metals. An ionised one often settles at another site, and its main level then includes that move. Annealing, which wasn't done, would let an ionised one find lower sites and the glass close up further about it, and so raise its levels. A hop moves an O or H by over 1.5 Å to another site, or changes what an H is bonded to. It keeps any trapped electrons at every minimum and saddle on its way, and in r²SCAN has a barrier back of at least 0.15 eV. Its barrier is r²SCAN's highest saddle over the start, with no zero-point energy or correction for images. Where it has several, those within 0.1 eV of that one were tested too, and some lower ones, as where its prefactor is large. Its rate adds the waiting time over any of them that lengthens the wait by a quarter or more in some method. An untested one may still be the slowest. A rate is along that one way, and counts no time in any minimum but the start. A hop's end may fall further. A single hop may be undone, so these aren't the activation energies of diffusion. Climbing-image nudged elastic bands (NEBs) ran towards the likeliest neighbouring minima. A saddle was sought at each hump, and any that converged was relaxed down both sides, until saddles, or NEBs with no hump, joined the two ends, or a few rounds had run. The lowest hops found are given, with each sort of end in turn. Rates are from harmonic transition-state theory with quantum modes and no thermal expansion, times Skodje and Truhlar's tunnelling factor for a parabolic barrier. A prefactor is one saddle's rate divided by exp(−barrier/kT), so it includes the zero-point energy, which the barrier leaves out. Every method's rate has r²SCAN's prefactor, in which any other mode within 15 cm⁻¹ of zero counts as 15. The modes are the whole cell's, at the lower cutoff. Structures and charges are r²SCAN's. In, Ga and Zn count as bonded to O within 2.65, 2.35 and 2.5 Å, and to H within 2.45, 2.2 and 2.25. A bond to O is broken or made if it passes that by 0.15 Å on both sides. Coordinates are in Å from the O, the vacant site, the H or the middle of two H.", "film's_making": "The film is modelled by 8 cubic, periodic and stoichiometric cells of 174 atoms, with no surface and no hydrogen of their own. A learned potential cooled each from a melt, at 10 K/ps from 1,900 to 700 K, at no pressure. r²SCAN relaxed the cells to zero pressure, though a cube keeps a shear stress of about 1 GPa, and aged them: it put a vacancy (neutral, and +2) or a proton at each O, or a hydride beside each metal atom, relaxed, undid that and relaxed again, and kept any form that was over 0.04 eV lower with no O–O or metal–metal bond. A wider search can still find lower ones. A sputtered or ALD film isn't made so, and its structure may differ.", "known_errors": "At 34 sites r²SCAN's search was repeated with twice the effort and another seed. Of their 50 lowest barriers, 37 stayed within 0.05 eV. The rest moved by a median of 24%, and three several-fold, mostly as the defect began in another form. At the full cutoff and with opposite finite differences, 12 hops' r²SCAN prefactors moved by 0.08 of a decade (root mean square; 20%), but the harmonic approximation itself wasn't tested. Converged again in cells eight times as large, in r²SCAN at the lower cutoff, 61 barriers moved by 0.10 eV (root mean square; 12% of their mean), and most where the defect rearranges the film widely. Nine more had saddles whose filled level lay over r²SCAN's conduction edge or within 0.3 eV of it, and at least four of those ionised. Even with their electrons kept at the defect, the nine fell by 25% on average (17% in HSE06 at those structures), and two by over 75%. At the same structures, 31 r²SCAN barriers differed in VASP by 0.05 eV (root mean square; 6%). Against the RPA at the same structures, 36 barriers of defects with H were on average 12% lower in r²SCAN, and 7 to 8% in HSE06 and DD-PBE0, while HISS's scattered by 12%. For 24 of bare vacancies, the root mean square difference was 5% in HSE06 and DD-PBE0, 10% in r²SCAN and 14% in HISS. ", "lab_check": "We found no measured barrier or rate that is known to be this defect's, so these values are unchecked. Models of films' anneals and transistors' drift that were built on like calculations have missed their tests against measurements.", "cell": {"atoms": "Ga60 Zn12 O102", "side_Å": 12.89, "film's_density_g/cm³": 5.2}, "site": "cell 2, site 115 (Ga3), an O that was chosen at random, apart from its cell's others", "charges": [{"charge": "+2", "start": {"vacant_O_site_in_the_perfect_film": {"its_metals_(and_how_many_O_each_has)": "Ga at 1.85 Å (4 O), Ga at 1.86 Å (4 O), Ga at 1.97 Å (4 O)", "Bader_charge_e": -1.32, "electron's_potential_energy_over_the_mean_at_O_eV": -0.26}}, "search": "12 relaxations at neighbouring places, 45 NEBs and 45 saddles", "hops": [{"hop": "the vacancy moves", "saddles_on_the_way": 3, "at_the_highest": "a rearrangement on the way", "film's_change": {"furthest_move": "O by 1.90 Å", "move_over_0.5_Å": "8 O, 5 Ga and 1 Zn", "bonds_broken": "5 Ga–O", "bonds_made": "7 Ga–O and 2 Zn–O"}, "saddle": {"its_unstable_mode_moves_most": "Ga", "moving_O's_metals": "Ga at 1.87 Å (4 O), Ga at 2.02 Å (5 O), Zn at 2.08 Å (4 O)", "atoms_within_3.5_Å_of_the_moving_O_xyz": "O 0.00 0.00 0.00; Ga -0.06 -1.51 -1.11; Ga -1.80 0.57 0.73; Zn 0.45 2.00 -0.35; Zn -0.14 -1.53 1.99; Ga 2.53 -0.26 -0.93; O -1.18 2.37 0.79; O -0.46 -2.76 0.10; O -1.65 -0.49 2.24; O -0.45 -0.84 -2.74; O -0.32 2.15 -2.08; O 1.84 -1.86 -1.52; Ga 0.37 0.76 -3.04; O 1.07 -0.26 3.03; O 1.45 2.68 1.14; O 2.13 0.80 -2.34; O -3.24 -0.40 -0.30; O 3.30 0.24 0.58", "imaginary_wavenumber_cm⁻¹": 73}, "end": {"metals_about_the_emptied_site": "Ga4"}, "end_over_the_start_eV": {"r²SCAN": -0.6, "HSE06": -0.65, "DD-PBE0": -0.67, "HISS": -0.73, "HSE06, relaxed": -0.64}, "barrier_eV": {"r²SCAN": 0.63, "HSE06": 0.64, "DD-PBE0": 0.65, "HISS": 0.67, "HSE06, relaxed": 0.64}, "barrier's_range_across_methods": {"eV": 0.04, "percent_of_their_mean": 7}, "zero-point_change_eV": -0.02, "rates": {"100 °C": {"prefactor_THz": 21.0, "log10_of_the_rate_per_second": {"r²SCAN": 4.8, "HSE06": 4.7, "DD-PBE0": 4.5, "HISS": 4.2, "HSE06, relaxed": 4.6}, "range_in_decades": 0.6}, "250 °C": {"prefactor_THz": 21.0, "log10_of_the_rate_per_second": {"r²SCAN": 7.2, "HSE06": 7.1, "DD-PBE0": 7.0, "HISS": 6.8, "HSE06, relaxed": 7.1}, "range_in_decades": 0.4}, "400 °C": {"prefactor_THz": 20.0, "log10_of_the_rate_per_second": {"r²SCAN": 8.6, "HSE06": 8.5, "DD-PBE0": 8.4, "HISS": 8.3, "HSE06, relaxed": 8.5}, "range_in_decades": 0.3}}}, {"hop": "the vacancy moves", "saddles_on_the_way": 3, "at_the_highest": "a rearrangement on the way", "film's_change": {"furthest_move": "O by 2.11 Å", "move_over_0.5_Å": "7 O, 6 Ga and 1 Zn", "bonds_broken": "2 Ga–O and 2 Zn–O", "bonds_made": "6 Ga–O and 1 Zn–O"}, "saddle": {"its_unstable_mode_moves_most": "Ga", "moving_O's_metals": "Ga at 1.78 Å (3 O), Ga at 1.89 Å (4 O)", "atoms_within_3.5_Å_of_the_moving_O_xyz": "O 0.00 0.00 0.00; Ga 0.57 1.61 0.50; Ga -0.31 -0.52 -1.79; Ga -2.61 0.62 0.25; O 0.18 -2.49 1.22; O -2.11 1.18 -1.39; O 0.34 2.73 -0.92; Zn 1.98 -1.69 1.29; O 0.40 -2.25 -1.96; O -2.54 -0.59 1.57; Ga -1.27 -1.83 2.08; O 0.46 0.54 -3.14; O 1.03 2.36 2.03; O -1.89 -1.26 -2.42; Zn 1.60 1.92 -2.32; O 3.02 1.26 -1.09; O 2.96 0.02 1.81", "imaginary_wavenumber_cm⁻¹": 104}, "end": {"metals_about_the_emptied_site": "Ga2Zn"}, "end_over_the_start_eV": {"r²SCAN": 0.24, "HSE06": 0.35, "DD-PBE0": 0.45, "HISS": 0.61, "HSE06, relaxed": 0.35}, "barrier_eV": {"r²SCAN": 0.64, "HSE06": 0.69, "DD-PBE0": 0.73, "HISS": 0.79, "HSE06, relaxed": 0.69}, "barrier's_range_across_methods": {"eV": 0.14, "percent_of_their_mean": 20}, "zero-point_change_eV": -0.05, "other_saddles_that_slow_it": [{"over_r²SCAN's_highest_eV": {"r²SCAN": 0.0, "HSE06": 0.03, "DD-PBE0": 0.04, "HISS": 0.04}, "imaginary_wavenumber_cm⁻¹": 44, "zero-point_change_eV": -0.05, "prefactor_THz": {"100 °C": 170.0, "250 °C": 150.0, "400 °C": 140.0}}], "rates": {"100 °C": {"prefactor_THz": 71.0, "log10_of_the_rate_per_second": {"r²SCAN": 5.0, "HSE06": 4.3, "DD-PBE0": 3.6, "HISS": 2.8, "HSE06, relaxed": 4.2}, "range_in_decades": 2.2}, "250 °C": {"prefactor_THz": 63.0, "log10_of_the_rate_per_second": {"r²SCAN": 7.5, "HSE06": 6.9, "DD-PBE0": 6.5, "HISS": 5.9, "HSE06, relaxed": 6.9}, "range_in_decades": 1.5}, "400 °C": {"prefactor_THz": 60.0, "log10_of_the_rate_per_second": {"r²SCAN": 8.8, "HSE06": 8.4, "DD-PBE0": 8.0, "HISS": 7.6, "HSE06, relaxed": 8.4}, "range_in_decades": 1.2}}, "notes": ["Its rates count the other saddle given too, while the barrier and the prefactor beside them are those of r²SCAN's highest alone. A height over it is from single points at both saddles, as the search left them, with spin tested only at a narrow gap. Relaxed HSE06 takes HSE06's."]}, {"hop": "the vacancy moves", "saddles_on_the_way": 8, "at_the_highest": "a rearrangement on the way", "film's_change": {"furthest_move": "O by 2.61 Å", "move_over_0.5_Å": "13 O, 8 Ga and 2 Zn", "bonds_broken": "9 Ga–O and 3 Zn–O", "bonds_made": "12 Ga–O and 4 Zn–O"}, "saddle": {"its_unstable_mode_moves_most": "O", "moving_O's_metals": "Ga at 1.79 Å (4 O), Ga at 1.85 Å (4 O)", "atoms_within_3.5_Å_of_the_moving_O_xyz": "O 0.00 0.00 0.00; Ga 0.23 0.42 1.73; Ga -0.91 -1.49 -0.60; O -1.86 -0.49 -1.86; Ga -1.85 1.33 -1.56; O -1.91 -1.91 0.92; O 1.25 1.94 1.87; O -1.43 0.55 2.55; O 2.39 1.69 -1.03; O 2.28 -1.27 -1.76; O -0.08 -2.86 -1.51; O -0.45 2.11 -2.42; O 0.76 -0.77 3.07; Ga 2.62 -1.98 -0.14; Zn 2.87 1.40 0.79; Ga 1.01 2.80 -1.56; O 3.24 -0.57 1.01", "imaginary_wavenumber_cm⁻¹": 98}, "end": {"metals_about_the_emptied_site": "Ga2Zn"}, "end_over_the_start_eV": {"r²SCAN": -0.58, "HSE06": -0.59, "DD-PBE0": -0.56, "HISS": -0.53, "HSE06, relaxed": -0.6}, "barrier_eV": {"r²SCAN": 0.93, "HSE06": 0.88, "DD-PBE0": 0.92, "HISS": 0.95, "HSE06, relaxed": 0.88}, "barrier's_range_across_methods": {"eV": 0.08, "percent_of_their_mean": 9}, "zero-point_change_eV": 0.0, "rates": {"100 °C": {"prefactor_THz": 21.0, "log10_of_the_rate_per_second": {"r²SCAN": 0.7, "HSE06": 1.4, "DD-PBE0": 0.9, "HISS": 0.4, "HSE06, relaxed": 1.5}, "range_in_decades": 1.1}, "250 °C": {"prefactor_THz": 22.0, "log10_of_the_rate_per_second": {"r²SCAN": 4.4, "HSE06": 4.8, "DD-PBE0": 4.5, "HISS": 4.1, "HSE06, relaxed": 4.9}, "range_in_decades": 0.8}, "400 °C": {"prefactor_THz": 22.0, "log10_of_the_rate_per_second": {"r²SCAN": 6.4, "HSE06": 6.7, "DD-PBE0": 6.5, "HISS": 6.2, "HSE06, relaxed": 6.8}, "range_in_decades": 0.6}}}]}, {"charge": "0", "start": {"vacant_O_site_in_the_perfect_film": {"its_metals_(and_how_many_O_each_has)": "Ga at 1.85 Å (4 O), Ga at 1.86 Å (4 O), Ga at 1.97 Å (4 O)", "Bader_charge_e": -1.32, "electron's_potential_energy_over_the_mean_at_O_eV": -0.26}, "trapped_electrons": {"of_the_highest_filled_level": "Ga with 3 O has 21% (and gains 0.63 e), Ga with 3 O has 21% (and gains 0.59 e)", "closest_of_those_metals": "Ga–Ga at 2.45 Å, against 3.05 in the perfect film"}}, "search": "13 relaxations at neighbouring places, 22 NEBs and 19 saddles", "ionising": "It can give electrons to the conduction band. In r²SCAN the lowest such way found has its top 1.77 eV over the start. That is only an upper bound, and has no rate, since the band lies well over its true edge at this k-point. That way is lower than any hop that was found at this charge, so in r²SCAN it would probably ionise first.", "hops": [{"hop": "the vacancy moves", "saddles_on_the_way": 2, "film's_change": {"furthest_move": "O by 3.66 Å", "move_over_0.5_Å": "5 O and 2 Ga", "bonds_broken": "5 Ga–O", "bonds_made": "7 Ga–O"}, "saddle": {"its_unstable_mode_moves_most": "O", "moving_O's_metals": "Ga at 1.95 Å (5 O), Ga at 2.03 Å (4 O), Ga at 2.11 Å (5 O), Ga at 2.16 Å (4 O)", "atoms_within_3.5_Å_of_the_moving_O_xyz": "O 0.00 0.00 0.00; Ga -1.18 -0.25 -1.53; Ga 1.92 0.04 -0.65; Ga -1.32 -1.17 1.16; Ga 0.55 1.87 0.91; O -2.49 0.32 -0.17; O 2.29 -1.39 0.40; O 0.14 -1.36 -2.35; O 1.05 0.95 2.51; O -1.05 2.24 1.80; O 0.00 -2.40 1.93; O -1.74 -0.20 2.65; O -1.40 1.14 -2.70; Zn 2.47 -0.28 2.20; Ga -2.39 2.25 0.50; O -1.10 3.08 -0.61; O 2.54 0.30 -2.38", "imaginary_wavenumber_cm⁻¹": 289}, "end": {"trapped_electrons": {"of_the_highest_filled_level": "Ga with 3 O has 35% (and gains 0.98 e), Ga with 4 O has 7% (and gains 0.15 e)", "closest_of_those_metals": "Ga–Ga at 2.71 Å, against 3.05 in the perfect film"}, "metals_about_the_emptied_site": "Ga3"}, "end_over_the_start_eV": {"r²SCAN": 0.03, "HSE06": 0.01, "DD-PBE0": 0.07, "HISS": 0.12, "HSE06, relaxed": 0.01}, "barrier_eV": {"r²SCAN": 1.98, "HSE06": 2.3, "DD-PBE0": 2.63, "HISS": 3.01, "HSE06, relaxed": 2.29}, "barrier's_range_across_methods": {"eV": 1.03, "percent_of_their_mean": 42}, "zero-point_change_eV": -0.17, "rates": {"100 °C": {"prefactor_THz": 72000.0, "log10_of_the_rate_per_second": {"HSE06": -14.2, "DD-PBE0": -18.7, "HISS": -23.8, "HSE06, relaxed": -14.0}, "range_in_decades": 9.8}, "250 °C": {"prefactor_THz": 36000.0, "log10_of_the_rate_per_second": {"HSE06": -5.6, "DD-PBE0": -8.8, "HISS": -12.4, "HSE06, relaxed": -5.5}, "range_in_decades": 7.0}, "400 °C": {"prefactor_THz": 27000.0, "log10_of_the_rate_per_second": {"HSE06": -0.8, "DD-PBE0": -3.3, "HISS": -6.1, "HSE06, relaxed": -0.7}, "range_in_decades": 5.4}}, "notes": ["At the saddle, in r²SCAN, the highest filled level lies over the conduction edge or within 0.3 eV of it, so in a larger cell the band may take its electrons.", "At the saddle, in HISS, two electrons are unpaired, though the structure was found without spin.", "Its prefactor is unusually large, as the modes are much softer at the saddle. The harmonic rate may be too high, or another of its saddles may limit it."]}]}], "note_on_the_runs": "A run of rough relaxations has up to four, with the time of all and the steps of the longest.", "run_times": ["rough r²SCAN relaxations of a search, in our DFT code, 7 runs (173 atoms): 76 to 1,608 s each on 4 vCPUs (AMD EPYC, Intel Xeon).", "rough r²SCAN bands, with their saddles and descents, in our DFT code, 67 runs (173 atoms): 172 to 4,543 s each on 4 vCPUs (AMD EPYC, Intel Xeon).", "r²SCAN saddle search and single point, in our DFT code, 5 runs (173 atoms): 281 to 1,149 s each on 8 vCPUs (Intel Xeon).", "single points in HSE06, DD-PBE0, HISS, with the search for lower states, in our DFT code, 8 runs (173 atoms): 38 to 221 s each on one H100.", "HSE06 saddle search and single point, in our DFT code, 4 runs (173 atoms): 28 to 37 s each on one H100.", "r²SCAN relaxation and single point, in our DFT code, 4 runs (173 atoms): 235 to 380 s each on 8 vCPUs (Intel Xeon).", "HSE06 relaxation and single point, in our DFT code, 4 runs (173 atoms): 21 to 27 s each on one H100.", "the whole cell's rough r²SCAN force constants, by finite differences, in our DFT code, 7 runs (173 atoms): 165 to 202 s each on one H100.", "single points in r²SCAN, HSE06, DD-PBE0, HISS, with the search for lower states, in our DFT code, 2 runs (173 atoms): 40 to 53 s each on one H100."]}